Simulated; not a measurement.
{"material": "Pnnm PtGe₂(010) on P-43m Cu₃NbSe₄(100)", "family": "metals on semiconductors and insulators", "design": {"substrate": "Cu3NbSe4", "film": "PtGe2", "fit": 1}, "method": "One abrupt interface between two stoichiometric slabs in vacuum, at 0 K, with the film strained to the substrate. Indices are on the axes of each space group's standard setting. Each crystal was relaxed beforehand in r²SCAN+rVV10 in VASP. The learned potential PET-MAD ranked its faces and endings, and with D3 chose the arrangement, and but for magnetic metals and some other magnets set the film's thinning and inner displacements and each slab's far face, which DFT holds as they are. r²SCAN+rVV10 in our DFT code (PAW, 480 eV, dipole correction) relaxed up to 6 Å on each side of the interface, and the same atoms of each slab alone, for up to three pairs of endings. The values are those of the pair with the highest work of separation less the cost of its two cuts, which is the potential's less what the bare slabs gain in DFT. That pair's bare substrate is then looked up in a table, made once beforehand, of the slabs that this library's calculations relaxed for the same cut of that face. The lowest in the same cell and on the same k-mesh is taken, unless one on another mesh, or in a smaller cell that tiles this one, is clearly lower. Any with more paired anions is passed over. The table's slab is run as it stands, in this cell and on this k-mesh, and here it's 0.21 J/m² lower than the search's own. So the work of separation, the substrate's bare levels and the dipole are that slab's. The bare film is the search's own, and may not be its lowest. The field that carries the joined cell's band edges to the interface is still fitted with the search's own slab. Band edges are those of the unstrained bulk crystals in HSE06, plus any spin–orbit shift, lined up by the atoms' potentials in each slab's middle, and followed to the interface along any field there. The spin–orbit shifts of Cu₃NbSe₄ are from r²SCAN in VASP.", "check_against_measurements": {"summary": "The barriers were compared with published measurements on 249 pairs, whatever face was measured and with a pair's two barriers related by its measured gap, and were 0.45 eV off for electrons and 0.53 for holes (root mean square), with the largest misses on wide gaps. Their differences between two substrates under one metal beat predicting none, though for electrons only narrowly without the gaps of over 5 eV, but those between two metals on one substrate didn't: they were 0.44 eV off against 0.38, though 70% of those measured at 0.2 eV or more had the right sign. The works were compared with those of 62 pairs, mostly from liquid drops on ceramics or glass and then raised by 28% (the median by which the solid metals' calculated surface energies exceed their liquids' measured surface tensions), and were 0.76 J/m² too high on average, most of all on nitrides, SiC and diamond, and their differences were worse than predicting none (1.04 against 0.54 J/m²). The dipole is unchecked. Where two metals' barriers were calculated to differ by 0.65 eV or more, the measured difference was typically a third of that, so a ranking of metals is the calculation's, and may not hold in real contacts. The 25 electron barriers that were calculated at 0.6 eV or less, with 1.5 eV or more for holes, were 0.5 eV too low on average. About a fifth of the library was added after this comparison: most of its magnets, ordered alloys and semimetals, every crystal of over 24 atoms, and those with Pr, Nd or a noble gas. Eleven electron barriers with those metals, seven of them Cr's, were then 0.77 eV off, or 0.43 without Cr on BN, which was 2.2 eV too low. Three more were stopped unfinished.", "properties": {"electron barrier": {"bar": "missed, with an error in a change of substrate of 0.63 eV, against a bar of 0.40 and 1.31 for predicting no change", "least_change_taken_as_resolved": "0.65 eV"}, "hole barrier": {"bar": "missed, with an error in a change of substrate of 0.80 eV, against a bar of 0.40 and 1.71 for predicting no change", "least_change_taken_as_resolved": "0.8 eV"}}, "failed": {"a barrier's change between two metals on one substrate": "an error of 0.44 eV, against a bar of 0.40 and 0.38 for predicting no change", "work of separation": "an error in a change of 1.04 J/m², against a bar of 0.45 and 0.54 for predicting no change"}}, "known_limit": "Against measurements of liquid metals on crystals with a gap, this method's works of separation did worse than predicting no change. They are those of ideal, clean faces, and can be many times the measured ones, above all on diamond, SiC and nitrides.", "warnings": ["Nothing tests how far the two crystals would react in time, or whether this interface could be grown. Other faces, endings or oxygen contents can give very different values."], "caution": "Some of these results are doubtful; see the notes after them.", "substrate": {"formula": "Cu3NbSe4", "space_group": "P-43m", "lattice_lengths_A": [5.622, 5.622, 5.622], "face": "(100)", "cells_in_the_ending": 2, "outer_planes_before_relaxing": "Cu, Se₄ at 1.4 Å, Cu₄Nb₂ at 2.8 Å", "on_the_relaxed_bare_face": "each element's outermost atom lies at a depth of 0.0 Å for Se, 1.4 Å for Cu and 1.4 Å for Nb", "hse06_gap_eV": 2.15, "r2scan_rvv10_gap_without_spin_orbit_coupling_eV": 1.51, "spin_orbit_coupling_included": true, "bare_ionisation_energy_eV": 6.2, "bare_electron_affinity_eV": 4.06}, "film": {"formula": "PtGe2", "space_group": "Pnnm", "lattice_lengths_A": [5.759, 6.216, 2.939], "face": "(010)", "cells_in_the_ending": 1, "outer_planes_before_relaxing": "Ge, Pt at 0.8 Å, Ge at 1.6 Å", "on_the_relaxed_bare_face": "each element's outermost atom lies at a depth of 0.0 Å for Ge and 1.0 Å for Pt", "note": "The lattice lengths are the unstrained crystal's, and the bare levels the strained film's.", "bare_work_function_eV": 4.92}, "fit": "4 cells of PtGe₂(010) on 2 of Cu₃NbSe₄(100), with [10-2] along [011], in 63.2 Å² and 112 atoms; the film is strained by −2.4% and −4.3% in the plane and +2.6% along its normal", "values": {"electron_barrier_eV": 0.78, "hole_barrier_eV": 1.37, "work_of_separation_J_per_m2": 0.64, "shortest_distance_across_A": 2.51, "interface_dipole_eV": 0.08}, "standard_errors": {}, "definitions": {"electron_barrier_eV": "The substrate's conduction edge less the Fermi level.", "hole_barrier_eV": "The Fermi level less the substrate's valence edge.", "work_of_separation_J_per_m2": "The energy to part the interface into two relaxed slabs, with the film still strained.", "shortest_distance_across_A": "The shortest distance between an atom of the substrate and one of the film.", "interface_dipole_eV": "How far joining raises the film's levels against the substrate's, from where a common vacuum level puts them."}, "search": ["the learned potential PET-MAD, with D3's dispersion, relaxed 32 placings, and has a work of separation of 0.88 J/m² for this one, against its own bare slabs", "Cu₃NbSe₄(100) is made neutral by a partly filled outer plane, and ends, before relaxing and in 2 cells of its face, in Cu, Se₄ at 1.4 Å, Cu₄Nb₂ at 2.8 Å", "PtGe₂ ends, before relaxing and in one cell of its face, in Ge, Pt at 0.8 Å, Ge at 1.6 Å"], "other_endings": [], "bonding": "shortest distance across 2.51 Å (Ge–Cu, the film's atom first); contacts within 1.17 times their covalent radii and 0.7 Å of both atoms' shortest: Ge–Cu 3.2 per nm² at 2.51–2.52 Å, Ge–Se 1.6 per nm² at 2.62 Å, Pt–Cu 1.6 per nm² at 2.77 Å", "structure": {"cell_A": [[5.622, 5.622, 0.0], [-5.622, 5.622, 0.0], [0.0, 0.0, 48.0]], "symbols": "Cu Se Se Se Se Cu Cu Nb Cu Cu Nb Se Se Se Se Cu Cu Se Se Se Se Cu Cu Nb Cu Cu Nb Se Se Se Se Cu Cu Se Se Se Se Cu Cu Nb Cu Cu Nb Se Se Se Se Cu Cu Se Se Se Se Cu Cu Nb Cu Cu Nb Se Se Se Se Cu Ge Pt Ge Ge Pt Ge Ge Pt Ge Ge Pt Ge Ge Pt Ge Ge Pt Ge Ge Pt Ge Ge Pt Ge Ge Pt Ge Ge Pt Ge Ge Pt Ge Ge Pt Ge Ge Pt Ge Ge Pt Ge Ge Pt Ge Ge Pt Ge", "substrate_atoms": 64, "positions_from_the_learned_potential_A": [[2.8, 2.81, 6.7], [-1.38, 9.87, 7.83], [1.37, 1.38, 7.83], [-1.38, 4.24, 7.81], [1.38, 7.0, 7.81], [0.01, 8.38, 9.23], [2.76, 5.63, 9.23], [2.81, 2.81, 9.28], [-0.01, 2.86, 9.23], [-2.77, 5.61, 9.23], [2.81, 8.43, 9.14], [1.39, 4.22, 10.67], [-1.4, 7.01, 10.67], [1.41, 9.83, 10.6], [4.21, 7.03, 10.6], [2.81, 2.81, 12.03], [2.81, 8.43, 12.03], [-1.4, 9.85, 13.42], [1.4, 1.4, 13.42], [-1.4, 4.23, 13.42], [1.4, 7.02, 13.42], [0.0, 8.43, 14.84], [2.81, 5.62, 14.84], [2.81, 2.81, 14.84], [0.0, 2.81, 14.84], [-2.81, 5.62, 14.84], [2.81, 8.43, 14.84], [1.4, 4.23, 16.25], [-1.4, 7.02, 16.25], [-4.23, 4.23, 16.25], [-1.4, 1.4, 16.25], [2.81, 2.81, 17.65], [2.81, 8.43, 17.65], [-1.4, 9.85, 19.05], [1.4, 1.4, 19.05], [-1.4, 4.23, 19.05], [1.4, 7.02, 19.05], [0.0, 8.43, 20.46], [2.81, 5.62, 20.46], [2.81, 2.81, 20.46], [0.0, 2.81, 20.46], [-2.81, 5.62, 20.46], [2.81, 8.43, 20.46], [1.4, 4.23, 21.87], [-1.4, 7.02, 21.87], [-4.23, 4.23, 21.87], [-1.4, 1.4, 21.87], [-2.81, 8.43, 23.28], [-2.81, 2.82, 23.24], [-1.4, 9.83, 24.68], [-4.19, 7.02, 24.69], [-1.39, 4.23, 24.61], [1.38, 7.03, 24.62], [-0.01, 8.39, 26.08], [2.82, 5.65, 25.99], [2.79, 2.83, 26.13], [-0.01, 2.82, 26.01], [-2.71, 5.66, 26.05], [-2.81, 2.82, 26.02], [1.27, 4.36, 27.37], [-1.43, 7.08, 27.55], [-4.24, 4.29, 27.39], [4.24, 7.0, 27.42], [2.77, 8.26, 28.84], [-1.84, 2.63, 41.3], [1.92, 6.84, 40.22], [-0.05, 8.25, 39.53], [2.78, 6.84, 37.93], [-0.91, 8.25, 37.14], [0.98, 6.84, 36.26], [-1.81, 2.63, 34.8], [1.92, 6.84, 33.96], [-0.04, 8.23, 33.13], [2.8, 6.8, 31.6], [-0.9, 8.23, 30.82], [1.02, 6.84, 29.86], [3.78, 5.44, 41.3], [1.92, 4.03, 40.22], [-0.05, 5.44, 39.53], [2.78, 4.03, 37.93], [-0.91, 5.44, 37.14], [0.98, 4.03, 36.26], [3.79, 5.42, 34.81], [1.87, 4.03, 33.9], [-0.04, 5.45, 33.13], [2.79, 4.03, 31.52], [-0.85, 5.46, 30.79], [0.94, 3.95, 29.86], [-1.84, 8.25, 41.3], [-3.7, 6.84, 40.22], [-0.05, 2.63, 39.53], [-2.84, 6.84, 37.93], [-0.91, 2.63, 37.14], [0.98, 1.22, 36.26], [-1.83, 8.26, 34.8], [-3.71, 6.84, 33.95], [-0.04, 2.6, 33.08], [-2.84, 6.84, 31.57], [-0.98, 2.62, 30.79], [1.0, 1.25, 29.82], [-1.84, 5.44, 41.3], [-3.7, 4.03, 40.22], [-0.05, 11.06, 39.53], [-2.84, 4.03, 37.93], [4.71, 5.44, 37.14], [0.98, 9.65, 36.26], [-1.83, 5.43, 34.81], [-3.73, 4.03, 33.93], [-0.04, 11.07, 33.14], [-2.77, 4.1, 31.61], [4.75, 5.44, 30.82], [0.97, 9.63, 30.01]], "relaxed_positions_A": [[2.8, 2.81, 6.7], [-1.38, 9.87, 7.83], [1.37, 1.38, 7.83], [-1.38, 4.24, 7.81], [1.38, 7.0, 7.81], [0.01, 8.38, 9.23], [2.76, 5.63, 9.23], [2.81, 2.81, 9.28], [-0.01, 2.86, 9.23], [-2.77, 5.61, 9.23], [2.81, 8.43, 9.14], [1.39, 4.22, 10.67], [-1.4, 7.01, 10.67], [1.41, 9.83, 10.6], [4.21, 7.03, 10.6], [2.81, 2.81, 12.03], [2.81, 8.43, 12.03], [-1.4, 9.85, 13.42], [1.4, 1.4, 13.42], [-1.4, 4.23, 13.42], [1.4, 7.02, 13.42], [0.0, 8.43, 14.84], [2.81, 5.62, 14.84], [2.81, 2.81, 14.84], [0.0, 2.81, 14.84], [-2.81, 5.62, 14.84], [2.81, 8.43, 14.84], [1.4, 4.23, 16.25], [-1.4, 7.02, 16.25], [-4.23, 4.23, 16.25], [-1.4, 1.4, 16.25], [2.81, 2.81, 17.65], [2.81, 8.43, 17.65], [-1.4, 9.85, 19.05], [1.4, 1.4, 19.05], [-1.4, 4.23, 19.05], [1.4, 7.02, 19.05], [0.0, 8.43, 20.46], [2.81, 5.62, 20.46], [2.81, 2.81, 20.46], [0.0, 2.81, 20.46], [-2.81, 5.62, 20.46], [2.81, 8.43, 20.46], [1.4, 4.23, 21.87], [-1.4, 7.02, 21.87], [-4.23, 4.23, 21.87], [-1.4, 1.4, 21.87], [-2.8, 8.44, 23.29], [-2.81, 2.81, 23.23], [-1.41, 9.86, 24.68], [-4.21, 7.04, 24.67], [-1.36, 4.24, 24.57], [1.38, 7.03, 24.6], [-0.01, 8.41, 26.04], [2.79, 5.66, 26.04], [2.8, 2.84, 26.13], [-0.01, 2.84, 26.03], [-2.7, 5.67, 25.99], [-2.81, 2.85, 25.97], [1.29, 4.33, 27.42], [-1.4, 7.06, 27.48], [-4.22, 4.31, 27.34], [4.2, 7.08, 27.44], [2.74, 8.4, 28.81], [-1.85, 2.6, 41.35], [1.91, 6.81, 40.26], [-0.06, 8.22, 39.58], [2.77, 6.81, 37.98], [-0.92, 8.22, 37.18], [0.97, 6.82, 36.31], [-1.82, 2.61, 34.84], [1.93, 6.82, 34.02], [-0.03, 8.19, 33.23], [2.8, 6.78, 31.68], [-0.88, 8.17, 30.94], [1.07, 6.87, 29.93], [3.77, 5.41, 41.35], [1.91, 4.0, 40.26], [-0.06, 5.41, 39.58], [2.77, 4.0, 37.98], [-0.92, 5.41, 37.18], [0.97, 4.0, 36.31], [3.78, 5.37, 34.85], [1.84, 4.0, 33.91], [-0.04, 5.45, 33.17], [2.84, 4.0, 31.58], [-0.86, 5.42, 30.83], [0.95, 3.96, 29.99], [-1.85, 8.23, 41.35], [-3.71, 6.81, 40.26], [-0.06, 2.6, 39.58], [-2.85, 6.81, 37.98], [-0.92, 2.6, 37.18], [0.97, 1.19, 36.31], [-1.86, 8.24, 34.84], [-3.72, 6.81, 33.98], [-0.04, 2.57, 33.12], [-2.88, 6.83, 31.59], [-0.97, 2.6, 30.8], [1.03, 1.21, 29.79], [-1.85, 5.41, 41.35], [-3.71, 4.0, 40.26], [-0.06, 11.03, 39.58], [-2.85, 4.0, 37.98], [4.7, 5.41, 37.18], [0.97, 9.63, 36.31], [-1.84, 5.41, 34.84], [-3.75, 4.0, 33.97], [-0.04, 11.05, 33.2], [-2.75, 4.07, 31.68], [4.78, 5.46, 30.88], [0.99, 9.58, 30.17]], "largest_force_eV_per_A": 0.038}, "notes_on_the_results": {"warnings": ["Cu₃NbSe₄'s bare levels, and so the dipole, are those of its partly filled plane, and may be far from a real surface's. So may the line-up, where the crystals hardly bond.", "Alone, the slab of Cu₃NbSe₄ has rearranged, moving an atom of Cu by 4.0 Å. Its bare levels are that slab's, and the work is measured against it.", "The method joins the film to the table's slab again only where under 0.5 J/m² of work is left, so this joined cell is the search's own, and may not be the lowest. A lower one would have a higher work, and could have another line-up and dipole.", "The comparison with measurements had each search's own bare slabs and joined cell, so it doesn't test a work that is found this way."]}, "run_times": ["structure search with the learned potential PET-MAD and D3 (112 atoms): 151 s on 16 vCPUs (Intel Xeon).", "r²SCAN+rVV10 potentials and edges of a bulk crystal in our DFT code (8 atoms): 6 s on 16 vCPUs (AMD EPYC).", "HSE06 band edges of a bulk crystal in our DFT code (8 atoms): 23 s on 16 vCPUs (AMD EPYC).", "r²SCAN+rVV10 relaxation of a slab in our DFT code, 3 runs (48 to 112 atoms): 48 to 392 s each on 16 vCPUs (AMD EPYC).", "r²SCAN+rVV10 single point of a slab in our DFT code, 3 runs (48 to 112 atoms): 34 to 330 s each on 16 vCPUs (AMD EPYC).", "r²SCAN+rVV10 single point of the table's slab in our DFT code (64 atoms): 110 s on 16 vCPUs (Intel Xeon).", "HSE06 band edges of Cu₃NbSe₄, at listed points and over the zone, in our DFT code (8 atoms): 19 s on 16 vCPUs (AMD EPYC)."]}